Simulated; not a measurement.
{"property": "how strain changes a point defect's energies", "host": "In0.5Ga0.5As ordered in (001) planes", "formula": "InGaAs2", "defect": "Te on a site of As", "symbol": "Te_As", "method": "Plane-wave PAW DFT, in a supercell of 256 sites with one k-point away from Γ, Gaussian smearing of 0.01 eV and no symmetry, at 0 K and without vibrations, dispersion or spin–orbit coupling. Each charge starts from its own lowest site, structure and spin, which a search of many sites, rebonded shapes and random moves had found in r²SCAN and HSE06, without strain and with an older build. HSE06 relaxed the atoms to 0.005 eV/Å without strain, and to 0.01 at each strain of the series. DD-r²SCAN and r²SCAN each moved the atoms again, without strain. Each method has its own lattice and elastic constants, and its cutoff's middle is 390 eV in HSE06, 450 eV in DD-r²SCAN and 450 eV in r²SCAN. DD-r²SCAN is a dielectric-dependent global hybrid on r²SCAN, whose 8.0% of exact exchange is the inverse of r²SCAN's optical permittivity. Each relaxed cell was searched for lower electronic states. A strained one starts from the unstrained structure and magnetic order, so another form may come lower under strain. Dipoles come from the stress less the perfect supercell's, averaged over the defect's own symmetry. Charged formation energies have Kumagai and Oba's correction, with r²SCAN's static permittivity and its slope in the strain. Their dipoles take the band edge's own slope, in place of the program's estimated offset.", "known_error": "Against measurements, and as a share of their mean size, HSE06 missed the volumes of 12 dopants in Si, Ge, GaAs and diamond by 20% on average, the pressure shifts of 16 levels in Si, Ge, GaAs and InP by 19%, and the traceless dipoles of 6 defects in Si and diamond by 26%, with every clear sign right. Most of those levels' shifts are largely the band's own. No other host was checked, and so no oxide or nitride.", "definitions": "Strain and stress are positive in tension. The conventional cell's a lies along x and its b in the plane of x and y, and tensors are listed as xx, yy, zz, yz, xz and xy. The elastic dipole is minus the formation energy's slope in the strain, with the atoms' chemical potentials fixed. The relaxation volume is that energy's slope in the pressure, where 1 Å³ is 6.24 meV/GPa. It's the crystal's change of volume at a fixed number of sites. An atom's listed neighbours are only its nearest, and may leave out bonds that are over about a tenth longer. This ordered cell's [1 0 0] is zinc blende's [1 1 0]. A charged defect's values depend on where its electrons go, and have the Fermi level tied to the valence band's top unless they name the conduction band. Where a strain splits either edge, dipoles and slopes take its mean, while the series takes the highest valence state and the lowest conduction one. Under biaxial strain the crystal is a film on the named plane with a free face, and under uniaxial stress a bar along the named direction with free sides, both by linear elasticity. Slopes are for the printed orientation under each equivalent plane or direction. The series takes at each sign the one that lowers the energy most, as if the defect could turn. The values hold only for the printed form and its copies under the host's symmetry. Any form on an unlike site or along an unlike bond wasn't strained, though it can lie close in energy and have slopes of the other sign.", "notes": [], "host_crystal": {"space_group": "P-4m2", "a_b_c_Å": {"HSE06": [4.16, 4.16, 5.926], "DD-r²SCAN": [4.144, 4.144, 5.91], "r²SCAN": [4.153, 4.153, 5.922]}, "volume_per_atom_Å3": {"HSE06": 25.64, "DD-r²SCAN": 25.38, "r²SCAN": 25.54}, "bulk_modulus_GPa": {"HSE06": 64, "DD-r²SCAN": 66, "r²SCAN": 64}, "elastic_constants_in_HSE06_GPa": {"C11": 119, "C12": 24, "C13": 47, "C33": 100, "C44": 47, "C66": 25}, "band_gap_eV": {"HSE06": 0.61, "DD-r²SCAN": 0.67, "r²SCAN": 0.3}, "gap_under_pressure_meV_per_GPa": {"HSE06": 103.9, "DD-r²SCAN": 99.5, "r²SCAN": 96.0}, "dipole_to_add_per_unit_charge_for_the_conduction_band_in_HSE06_eV": [5.9, 5.9, 8.3, 0.0, 0.0, 0.0]}, "states": [{"charge": 1, "net_spin_μB": 0, "structure_in_HSE06": {"point_group_within_0.04_Å": "mm2", "in_words": "One Te has 2 Ga at 2.74 Å and 2 In at 2.85 Å, and lies on a site of As, which in the perfect crystal has 4 neighbours at a mean 2.56 Å.", "nearest_atoms_Å": ["Te 0.00 0.00 0.00", "Ga 2.29 0.00 1.51", "Ga -2.29 0.00 1.50", "In 0.00 -2.26 -1.73", "In 0.00 2.26 -1.73"]}, "Bader_charges_and_volumes_in_HSE06": "Te -0.65 e and 39.8 Å³; the perfect host's As -0.83 e and 31.3 Å³; the perfect host's Ga +0.83 e and 17.1 Å³; the perfect host's In +0.84 e and 22.9 Å³", "elastic_dipole_eV": {"HSE06": [7.6, 6.0, 4.1, 0.0, 0.0, 0.0], "DD-r²SCAN": [7.9, 6.2, 4.3, 0.0, 0.0, 0.0], "r²SCAN": [7.8, 6.1, 4.4, 0.0, 0.0, 0.0]}, "relaxation_volume_Å3": {"HSE06": 14.9, "DD-r²SCAN": 15.0, "r²SCAN": 15.4}, "relaxation_volume_with_the_Fermi_level_at_the_conduction_band_Å3": {"HSE06": 31.5, "DD-r²SCAN": 31.0, "r²SCAN": 30.8}, "slopes_of_the_formation_energy": {"meV_per_%_of_biaxial_strain": {"(0 0 1)": {"HSE06": -97, "DD-r²SCAN": -100, "r²SCAN": -98}}, "meV_per_%_of_strain_under_uniaxial_stress": {"[1 0 0]": {"HSE06": -56, "DD-r²SCAN": -58, "r²SCAN": -57}, "[0 1 0]": {"HSE06": -39, "DD-r²SCAN": -40, "r²SCAN": -40}}}}], "agreement_of_the_methods": "Each of the defect's volumes and slopes has 3 methods. Of the 5 that aren't close to zero, they agree on every sign, and their range is a median 3% of the largest size.", "series_in_HSE06": {"hydrostatic_pressure": {"volume_change_%": [-1.5, 0.0, 1.5], "pressure_GPa": [1.0, 0.0, -0.92], "band_gap_eV": [0.708, 0.608, 0.509], "charge_+1": {"change_in_formation_energy_meV": [90, 0, -88], "the_same_at_the_conduction_band_meV": [191, 0, -187], "mean_distance_from_Te_to_its_2_nearest_Ga_Å": [2.721, 2.737, 2.752]}}, "biaxial_strain_on_(0 0 1)": {"strain_%": [-2.0, -1.0, 0.0, 1.0, 2.0], "stress_GPa": [-2.12, -1.02, 0.0, 0.96, 1.85], "volume_change_per_unit_strain": 1.05, "band_gap_eV": [0.675, 0.645, 0.608, 0.566, 0.484], "rise_of_the_valence_top_beyond_its_mean_slope_meV": [7, 2, 0, 1, 41], "what_spin–orbit_coupling_would_add_to_that_rise_meV": [1, 0, 0, 0, -10], "charge_+1": {"change_in_formation_energy_meV": [200, 98, 0, -96, -154], "the_same_at_the_conduction_band_meV": [267, 136, 0, -138, -278], "mean_distance_from_Te_to_its_2_nearest_Ga_Å": [2.711, 2.724, 2.737, 2.749, 2.763]}}, "uniaxial_stress_along_[1 0 0]_unless_another_is_named": {"strain_%": [-1.0, 0.0, 1.0], "stress_GPa": [-0.99, 0.0, 0.95], "volume_change_per_unit_strain": 0.52, "band_gap_eV": [0.587, 0.608, 0.552], "rise_of_the_valence_top_beyond_its_mean_slope_meV": [39, 0, 36], "what_spin–orbit_coupling_would_add_to_that_rise_meV": [-29, 0, -25], "charge_+1": {"direction": ["[0 1 0]", null, "[1 0 0]"], "change_in_formation_energy_meV": [78, 0, -20], "the_same_at_the_conduction_band_meV": [57, 0, -76], "mean_distance_from_Te_to_its_2_nearest_Ga_Å": [2.736, 2.737, 2.75]}}}, "run_times": ["HSE06 relaxation and search for lower states of the perfect supercell, in the DFT code (256 atoms): 104 s on one H200.", "HSE06 relaxation and search for lower states, in the DFT code (256 atoms): 115 s on one H100.", "HSE06 relaxations and searches for lower states under strain of the perfect supercell, in the DFT code, 4 runs (256 atoms): 194 to 353 s each on one H200.", "HSE06 relaxations and searches for lower states under strain, in the DFT code (256 atoms): 877 s on one H100.", "DD-r²SCAN relaxation and search for lower states of the perfect supercell, in the DFT code (256 atoms): 133 s on one H200.", "DD-r²SCAN relaxation and search for lower states, in the DFT code (256 atoms): 170 s on one H100.", "r²SCAN relaxation and search for lower states of the perfect supercell, in the DFT code (256 atoms): 312 s on 32 vCPUs (AMD EPYC).", "r²SCAN relaxation and search for lower states, in the DFT code (256 atoms): 644 s on 32 vCPUs (AMD EPYC 9755)."]}